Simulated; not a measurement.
{"property": "local vibrational modes of a defect", "host": "wurtzite ZnO", "formula": "ZnO", "defect": "P on a site of O", "symbol": "P_O", "charge": "-1", "space_group_of_the_host": "P6_3mc", "series": ["Local modes of an atom on a site of O in wurtzite ZnO", "Local modes of P_O in wurtzite ZnO, by charge", "Local modes of P_O(-1) across hosts"], "method": "Every value is calculated by DFT, and not measured, in the plane-wave PAW program VASP 6.6.1, and is in the meta-GGA r²SCAN unless it's under another method's name. The cell has 72 sites, on the lattice of r²SCAN in our DFT code, with one mean-value k-point, a cutoff of 500 eV and the PAW files O_GW_new, P_GW and Zn_GW. Its charge has a uniform background, and its forces no correction for that. Each run began with a rough one in PBEsol, from neutral atoms, whose mismatch in charge can set off a BRMIX warning there. The form and spin that it starts from were the lowest at this charge in HSE06, in a search of many sites, shapes and spins in our DFT code, in which this charge is stable for some Fermi levels. That leaves out states whose carrier spreads into the host's bands. Such a search misses a lower form in about 4% of cases. r²SCAN relaxed that start, and moved the light atom (P#1) by ±0.02 Å along three axes. The other force constants began as the perfect supercell's in r²SCAN, with guessed springs for new bonds. Those that a local mode needs were then calculated, by further moves along it, until at least 95% of it lay along calculated moves. That analysis is by our own code. To compare methods, the screened hybrid HSE06 and the GGAs PBEsol and RPBE were each set to relax the defect in that cell, and to move one light atom there along its stiffest axis. All keep that one lattice. Each method's own would change its values. There is no dispersion term, spin–orbit coupling, temperature or zero-point expansion of the lattice.", "lab_check": "For modes of heavier atoms, r²SCAN passed a check against 45 measured lines in semiconductors, with none in an oxide. It found no mode for one. Its harmonic values of the rest were 2.0% off on average and 9% at worst, and its changes between defects in one host were 8% off, with the right sign in 269 of the 270 that were over 3%. HSE06 was about 2% off, and PBEsol and RPBE 3 to 4% too low. Over both H and heavier atoms, 45 isotope shifts were 4.6% off. Most of the measured lines were read in abstracts, reviews and tables, and no mode in a gap of the host's bands was among them.", "known_error": "In 95 defects in oxides, nitrides and other crystals with wide gaps, a cell of about twice this size changed local modes by 0.5% on average and 2.6% at most, but for one that relaxed otherwise. A 2×2×2 k-mesh changed those of about 120 defects by 0.2% on average and 3% at most. Harder PAW files at 950 eV changed 115 defects' modes by 0.5% on average and 7% at most. Moving every atom changed three defects' by at most 0.2%. A mode near a band's edge can count as local in one cell and not in another, and one can be missed if it's weakly localised, above all in a gap, or if it lies mostly on a displaced neighbour. Under 1,000 cm⁻¹ HSE06's values, which come from its forces, are now and then rough. ", "definitions": "A local mode here lies outside the perfect crystal's phonon bands (over 1% above their top, or in a gap and 2.5% clear of them), and has at least 30% of its kinetic energy on the light atoms and their neighbours. The defect's other atoms may have modes of their own, which are given apart, and only where they were calculated and lie over 2% above the bands. The point group is that of the atoms within about 3 Å of the defect, to 0.05 Å. Modes that it makes degenerate are given as one, at their mean, since the cell's shape and its k-points can split them, and can lower the point group too. Wavenumbers are harmonic unless they're called anharmonic, and are for each element's commonest isotope. Whether a mode shows in infrared absorption or Raman scattering isn't calculated. A light atom's force constants and own wavenumbers are with every other atom held, along its three principal axes, and aren't lines of a spectrum. Its quartiles are those of the wavenumbers among which its kinetic energy along that axis is shared once all atoms move. Inside the host's bands these are rough, since they rest mostly on the perfect crystal's force constants, and are no sharp lines. A small v is a vacancy.", "structure_in_r²SCAN": {"shape": "One P lies on a 4-fold site of O, with 4 Zn at 2.21 to 2.22 Å.", "point_group": "C3v", "atoms_Å": {"P#1": "0.000 0.000 0.000", "Zn#2": "-1.800 1.058 0.714", "Zn#3": "1.808 1.046 0.711", "Zn#4": "0.007 -2.092 0.705", "Zn#5": "-0.003 -0.016 -2.221"}, "largest_force_left_eV/Å": 0.006}, "electrons_in_r²SCAN": {"net_spin_μB": 0, "least_gap_within_one_spin_at_the_k_point_eV": 1.68, "energies_of_other_net_spins_above_it_unrelaxed_eV": {"2 μB": 1.82}}, "top_of_the_host's_phonon_bands_in_r²SCAN": "584 cm⁻¹, from the force constants of a perfect cell of 140 sites. Those lack the long-range field of the longest longitudinal optical waves, which may lie higher, or in a gap. Without that field a gap among the optical bands can also close, and a mode in it then isn't listed.", "local_modes": "In r²SCAN none was found about P#1, whose motion is shared among the host's own modes, or only weakly localised.", "light_atoms_in_r²SCAN": [{"atom": "P#1", "neighbours_Å": {"Zn#2": 2.206, "Zn#3": 2.206, "Zn#4": 2.208, "Zn#5": 2.221}, "principal_axes": [{"axis": "0.39 -0.91 -0.13", "force_constant_eV/Å²": 16.4, "own_wavenumber_cm⁻¹": 379, "quartiles_cm⁻¹": [400, 410, 410]}, {"axis": "-0.92 -0.38 -0.10", "force_constant_eV/Å²": 16.2, "own_wavenumber_cm⁻¹": 378, "quartiles_cm⁻¹": [400, 410, 410]}, {"axis": "-0.04 -0.16 0.99", "force_constant_eV/Å²": 15.5, "own_wavenumber_cm⁻¹": 368, "quartiles_cm⁻¹": [380, 400, 400]}]}], "own_wavenumber_of_P#1_along_its_stiffest_axis": {"by_method_cm⁻¹": {"r²SCAN": 379, "HSE06": 381, "PBEsol": 368, "RPBE": 377}, "methods'_range_as_%_of_their_mean": 3.4}, "bonds_by_method_Å": {"mean from P#1 to Zn#2, Zn#3, Zn#4 and Zn#5": {"r²SCAN": 2.21, "HSE06": 2.215, "PBEsol": 2.212, "RPBE": 2.21}}, "host_crystal": {"primitive_cell_Å": ["3.2354 0.0000 0.0000", "-1.6177 2.8020 0.0000", "0.0000 0.0000 5.2115"], "supercell_matrices": {"72 sites": [[-1, -3, -1], [1, 3, -1], [3, 0, -1]]}}, "run_times": ["r²SCAN relaxation, force constants and local modes, in VASP, in the small cell (72 atoms): 2,392 s on 16 vCPUs (AMD EPYC).", "HSE06 relaxation and displacements, in VASP, in the small cell (72 atoms): 1,529 s on 32 vCPUs (Intel Xeon).", "PBEsol relaxation and displacements, in VASP, in the small cell (72 atoms): 666 s on 16 vCPUs (AMD EPYC).", "RPBE relaxation and displacements, in VASP, in the small cell (72 atoms): 316 s on 16 vCPUs (AMD EPYC).", "r²SCAN single point at another spin, in VASP, in the small cell (72 atoms): 228 s on 16 vCPUs (AMD EPYC)."]}